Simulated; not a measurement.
{"property": "segregation of a dopant, solute or vacancy to a planar fault", "host": "TaSi2", "host_structure": "C40", "fault": "stacking fault on (0 0 0 1), with a shift of 1/6[2 -1 -1 0]", "guest": "Ti on a site of Ta", "series": ["Guests on sites of Ta at the stacking fault on (0 0 0 1), with a shift of 1/6[2 -1 -1 0] in C40 TaSi2"], "definition": "A segregation energy is that of the cell with the guest at a site, less that with it at the reference, 12.1 Å from the fault's middle. A negative one means that the fault binds the guest.", "method": "r²SCAN, with plane waves and PAW, in a fixed periodic cell of 144 sites, in which the faults lie 26 Å apart and the guest 9.6 Å from its images. The learned potential PET-MAD, which knows no charge, relaxed 15 starts, with the guest or its neighbours pushed off each site. r²SCAN relaxed every atom, from each ideal site, keeping each start's symmetry. The plane waves faded out smoothly about a cutoff of 360 eV, with Gaussian smearing of 0.2 eV, and energies are taken to zero width. It was relaxed on 3×3×1 k-points, and its energy is on 8×8×2. The DFT code's search for lower electronic states ran on each final structure, on the coarser mesh, and included magnetic ones. PBEsol and RPBE repeated the main sites as single points on r²SCAN's structures, at 330 and 330 eV. The structures were scaled by 0.998 for PBEsol and 1.011 for RPBE, which brings the pure host to that functional's own volume. There is no spin–orbit coupling, and no vibration or temperature. Neighbours are listed out to 3.11 Å, or to 1.22 times the nearest one's distance if that is more.", "known_errors": "These segregation energies haven't been checked against measurements. Wider or longer cells, or denser k-meshes, moved the energies of ten substitutional solutes in nonmagnetic elemental metals by 0.005 eV (5%) on average, and at most by 0.02. Larger cells weren't tried in compounds. A search with three times the starts and no symmetry changed one of 13 cases drawn at random, none of them an interstitial, by over 0.01 eV. That was Ni in TiN, by 0.06, which can leave its site in several directions. A metal's expansion is an estimate, corrected by the finer mesh's stress and a guessed stiffness, and can differ by 0.05 Å from its relaxed structure's.", "segregation_energy_on_the_site_nearest_the_fault's_middle_eV": {"r2SCAN": 0.192, "PBEsol": 0.18, "RPBE": 0.175}, "agreement": "The methods agree on the sign. They span 0.017, or 9% of their mean size.", "lowest_site_near_the_fault": {"height_ang": -3.3, "segregation_energy_eV": {"r2SCAN": 0.044, "PBEsol": 0.044, "RPBE": 0.044}}, "sites": [{"height_ang": 1.11, "segregation_energy_eV": {"r2SCAN": 0.192, "PBEsol": 0.18, "RPBE": 0.175}, "r2SCAN": {"without_the_guest": {"neighbours_ang": "4 Si at 2.636, 4 Si at 2.745, 2 Si at 2.783", "bader_charge_e": 0.92}, "neighbours_ang": "4 Si at 2.610, 2 Si at 2.720, 2 Si at 2.735, 2 Si at 2.772", "move_off_the_site_ang": 0.0, "bader_charge_e": 1.27, "segregation_on_the_coarser_mesh_eV": 0.202}}, {"height_ang": -1.16, "segregation_energy_eV": {"r2SCAN": 0.1, "PBEsol": 0.102, "RPBE": 0.099}, "r2SCAN": {"without_the_guest": {"neighbours_ang": "2 Si at 2.582, 2 Si at 2.677, 2 Si at 2.698, 2 Si at 2.718, 2 Si at 2.861", "bader_charge_e": 0.93}, "neighbours_ang": "2 Si at 2.552, 2 Si at 2.651, 2 Si at 2.673, 2 Si at 2.699, 2 Si at 2.855", "move_off_the_site_ang": 0.01, "bader_charge_e": 1.27, "segregation_on_the_coarser_mesh_eV": 0.103}}, {"height_ang": -3.3, "segregation_energy_eV": {"r2SCAN": 0.044, "PBEsol": 0.044, "RPBE": 0.044}, "r2SCAN": {"without_the_guest": {"neighbours_ang": "2 Si at 2.615, 2 Si at 2.623, 4 Si at 2.713, 2 Si at 2.849", "bader_charge_e": 0.95}, "neighbours_ang": "2 Si at 2.582, 2 Si at 2.594, 4 Si at 2.689, 2 Si at 2.837", "move_off_the_site_ang": 0.0, "bader_charge_e": 1.27, "segregation_on_the_coarser_mesh_eV": 0.053}}, {"height_ang": -12.06, "segregation_energy_eV": {"r2SCAN": -0.002}, "r2SCAN": {"without_the_guest": {"neighbours_ang": "4 Si at 2.604, 4 Si at 2.724, 2 Si at 2.825", "bader_charge_e": 0.94}, "neighbours_ang": "4 Si at 2.575, 4 Si at 2.697, 2 Si at 2.819", "move_off_the_site_ang": 0.0, "bader_charge_e": 1.27, "segregation_on_the_coarser_mesh_eV": -0.001}}, {"height_ang": 12.11, "role": "the reference", "stands_at_eV": 0.0, "r2SCAN": {"without_the_guest": {"neighbours_ang": "4 Si at 2.604, 4 Si at 2.724, 2 Si at 2.825", "bader_charge_e": 0.94}, "neighbours_ang": "4 Si at 2.575, 4 Si at 2.698, 2 Si at 2.818", "move_off_the_site_ang": 0.0, "bader_charge_e": 1.27}}], "change_in_the_fault's_energy_for_each_percent_of_those_sites_mJ_per_m2": {"about": "It's an estimate for dilute guests spread at random, with no segregation. One part sums the energies on the 3 atomic planes of Ta nearest the fault, and is uncertain by about 0.1, from the reference alone. The other is from the fault's own stress, as each per cent changes the lattice by −0.01%, taken as alike along all axes.", "r2SCAN": 2.2, "its_parts": {"from_the_sites": 2.7, "from_the_lattice": -0.5}}, "relaxation_volume_at_the_reference_from_the_cell's_pressure_r2SCAN_ang3": -1.2, "clean_fault_r2SCAN": {"energy_mJ_per_m2": 368, "expansion_along_the_normal_ang": 0.12, "volume_for_each_site_ang3": 14.46}, "perfect_crystal_r2SCAN": {"space_group": "P6_222 (180)", "unstrained_cell_to_which_the_indices_refer": {"a_ang": 4.776, "b_ang": 4.776, "c_ang": 6.558, "alpha": 90.0, "beta": 90.0, "gamma": 120.0}, "bulk_modulus_at_fixed_shape_and_sites_GPa": 196}, "structures_r2SCAN": {"about": "The atoms are those nearest the guest, in Å from it, with z along the fault's normal.", "cell_ang": [[9.552, 0.0, 0.0], [-4.776, 8.273, 0.0], [-1.194, 2.068, 26.35]], "at_a_height_of_1.11_ang": ["Ti 0.000 0.000 0.000", "Si 1.173 -0.770 -2.198", "Si -1.175 0.771 -2.198", "Si 1.159 -0.743 2.218", "Si -1.159 0.747 2.217", "Si 2.364 -1.345 0.018", "Si -2.364 1.346 0.018", "Si 2.383 1.342 0.016", "Si -2.384 -1.341 0.017", "Si 0.004 -2.772 0.017", "Si -0.005 2.773 0.018", "Ta 1.194 2.062 -2.266", "Ta -1.198 -2.062 -2.266", "Ta -1.192 -2.061 2.283", "Ta 1.194 2.065 2.284", "Si 1.202 -3.340 -2.218", "Si -1.204 3.341 -2.218", "Si 1.217 -3.366 2.238", "Si -1.216 3.370 2.239", "Si 3.594 0.794 -2.216", "Si -3.596 -0.793 -2.216", "Si -3.608 -0.765 2.238", "Si 3.608 0.769 2.237", "Si -0.001 -1.287 -4.417", "Si -0.003 1.291 -4.418", "Si 0.072 -1.404 4.432", "Si -0.072 1.410 4.432", "Ta 3.578 -2.070 -2.269"], "at_the_reference": ["Ti 0.000 0.000 0.000", "Si 0.047 1.386 2.168", "Si -1.176 -0.734 -2.170", "Si -0.045 -1.388 2.168", "Si 1.179 0.732 -2.170", "Si -2.303 -1.403 -0.002", "Si 0.064 2.697 0.002", "Si 2.305 1.402 -0.001", "Si -0.062 -2.697 0.002", "Si -2.440 1.408 0.000", "Si 2.442 -1.409 0.000", "Ta -1.193 2.066 -2.186", "Ta -2.386 0.001 2.188", "Ta 1.196 -2.068 -2.186", "Ta 2.388 -0.002 2.188", "Si -2.330 -2.722 2.186", "Si 2.332 2.720 2.186", "Si 1.193 3.378 -2.188", "Si -1.190 -3.380 -2.188", "Si -2.446 2.722 2.185", "Si -3.581 0.756 -2.187", "Si 2.448 -2.724 2.185", "Si 3.584 -0.758 -2.187", "Si -1.191 -0.763 4.370", "Si 1.193 0.759 4.370", "Si 0.062 1.414 -4.374", "Si -0.058 -1.416 -4.374", "Ta -3.578 -2.068 -2.182", "Ta 0.001 4.133 2.183", "Ta 3.581 2.066 -2.181"]}, "run_times": ["r²SCAN relaxation of the perfect crystal, in the DFT code (9 atoms): 55 s on 8 vCPUs (AMD EPYC).", "a search of a boundary's structures on the learned potential PET-MAD (36 atoms): 29 s on 16 vCPUs (AMD EPYC).", "r²SCAN relaxation of a fault, with single points of it and of the perfect crystal, in the DFT code (36 atoms): 494 s on 16 vCPUs (AMD EPYC).", "a search of a guest's sites and forms on the learned potential PET-MAD (144 atoms): 62 s on 16 vCPUs (AMD EPYC).", "r²SCAN runs of the wide cell without a guest, in the DFT code, 2 runs (144 atoms): 320 to 1,024 s each on 16 vCPUs (Intel Xeon).", "r²SCAN relaxation and single point of a guest at one site, in the DFT code, 5 runs (144 atoms): 989 to 2,140 s each on 16 vCPUs (AMD EPYC, AMD EPYC 9R45, Intel Xeon, Intel Xeon 6975P-C).", "PBEsol search for the perfect crystal's volume, in the DFT code (9 atoms): 19 s on 8 vCPUs (AMD EPYC).", "PBEsol single points on r²SCAN's structures, in the DFT code, 4 runs (144 atoms): 585 to 1,846 s each on 16 vCPUs (Intel Xeon).", "RPBE search for the perfect crystal's volume, in the DFT code (9 atoms): 19 s on 8 vCPUs (AMD EPYC).", "RPBE single points on r²SCAN's structures, in the DFT code, 4 runs (144 atoms): 664 to 1,525 s each on 16 vCPUs (Intel Xeon, Intel Xeon 6975P-C)."]}